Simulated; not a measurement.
{"formula": "LuAg6O8Cl", "space_group": "Fm-3m", "property": "orbital make-up of the electronic states", "method": {"name": "r²SCAN, with Löwdin's projections of the states", "program": "our DFT code", "known_error": "In our tests on 61 crystals, our DFT code and VASP agreed within 0.05 eV on a centre and 1 point on a share nine times in ten, but another choice of orbitals often changes a share by 10 to 60% of itself, and typically moves a centre by 0.1 eV, or by 0.3 for an early metal's d and 0.7 for a metal's p."}, "notes": ["Our DFT code projects the states on free atoms' orbitals, made orthogonal by Löwdin's method, and our own script averages over energy, so counts and shares are approximate.", "A shell's centre is the mean energy of the middle 80% of its filled states, over all its element's atoms, and its marks are the means around their 10% and 90% points. Its count includes its share of the bonds, so a formally empty shell has one too.", "What a shell has below the lowest energy that is counted, as in the 2s bands of N, O and F, is left out, so its count can be short.", "Energies are from the Fermi level, and states are counted down to −12 eV. A shell may have gaps between its marks, so its centre is a mean and needn't be a level. Weight in a distant band can pull a mark far out, and the centre too.", "Densities of states are of both spins, and are converged to about 5%, except beside narrow peaks and in dips. Those at the Fermi level are averaged over about 0.1 eV, so beside a steep edge they take in its tail.", "The rest of the states lies in shells that aren't named, such as most elements' outer s, or in no orbital, as between the atoms. Most metals' empty p shells aren't projected on, so their neighbours' counts and shares take in part of that weight.", "The d shell of Lu is wide enough to take in part of the neighbours' states, so its weight in the filled states and at the Fermi level can be too high.", "r²SCAN puts Lu's filled 4f levels too high, so their centre is too shallow.", "These states are calculated without spin–orbit coupling, which would split Lu 4f."], "caution": "The crystal's structure or ground state is in some doubt; see the notes after the results.", "values": {"filled_shells": {"Ag 4d": {"electrons_per_atom": 9.3, "centre_eV": -4.17, "lower_mark_eV": -6.5, "upper_mark_eV": -2.1}, "Lu 5d": {"electrons_per_atom": 1.1, "centre_eV": -4.51, "lower_mark_eV": -6.8, "upper_mark_eV": -1.7}, "Lu 4f": {"electrons_per_atom": 14.0, "centre_eV": -3.24, "lower_mark_eV": -3.5, "upper_mark_eV": -2.7}, "Cl 3p": {"electrons_per_atom": 5.7, "centre_eV": -1.81, "lower_mark_eV": -3.4, "upper_mark_eV": -1.3}, "O 2p": {"electrons_per_atom": 4.9, "centre_eV": -4.06, "lower_mark_eV": -6.7, "upper_mark_eV": -1.7}}, "states_at_the_fermi_level_per_eV_per_atom": 0.58, "mean_states_per_eV_per_atom_in_ranges_from_the_fermi_level": {"−1.5 to 0 eV": 0.29, "−0.3 to 0 eV": 0.51, "0 to 0.3 eV": 0.45, "0 to 1.5 eV": 0.33}, "shares_at_the_fermi_level_percent": {"O 2p": 49, "Ag 4d": 41, "Cl 3p": 2, "Lu 5d": 1, "the rest": 7}, "states_at_the_fermi_level_per_eV_per_atom_of_its_element": {"Ag 4d": 0.63, "Lu 5d": 0.13, "Lu 4f": 0.022, "Cl 3p": 0.15, "O 2p": 0.56}}, "structure": {"cell": {"a": 9.86}, "sites": [["Ag", "24d", 0, 0.25, 0.25], ["Lu", "4a", 0, 0, 0], ["Cl", "4b", 0.5, 0.5, 0.5], ["O", "32f", 0.1373, 0.1373, 0.1373]], "relaxed_in": "r²SCAN", "starting_structure": "a guess, made by putting other elements into another crystal's structure, and relaxing or resizing it with learned potentials"}, "ground_state": {"method": "r²SCAN", "program": "our DFT code", "energy_above_hull_meV_per_atom": 0, "magnetic_order": "none"}, "notes_on_the_results": {"notes": ["Within 1.5 eV of the Fermi level the density of states, per eV and atom and averaged over about 0.1 eV, is highest (0.90) at the lower end of that range. Unaveraged, it is under 0.002, as in a gap or a very light band, from about −1.18 to −0.48 eV.", "The remaining notes are on the crystal's structure and ground state.", "By the formula's charges, there are holes on its Ag or its anions, which r²SCAN may spread too far. So the real crystal may have moments or a gap, as most other salts with such holes do in our calculations."]}, "run_times": {"this_property": ["Our DFT code, r²SCAN single point with density of states (16 atoms, 6×6×6 k-mesh, 12×12×12 k-mesh for the density of states): 22 s on 16 vCPUs (Intel Xeon)."]}}